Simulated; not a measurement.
{"formula": "CsRbNaP", "space_group": "P-3m1", "property": "effective masses", "method": {"name": "r²SCAN+rVV10 without spin–orbit coupling or phonons, as the bare bands' conductivity masses, averaged over each edge's carriers at 300 K", "program": "The DFT code and BoltzTraP2 26.3.1", "known_error": "We have no test on bands as narrow as its holes', whose masses depend strongly on the functional, and whose real carriers often hop as small polarons, while in our tests the electrons' masses of 12 semiconductors were 8% off HSE06's."}, "notes": ["A carrier's mass is the harmonic mean over directions.", "The distance to the next band is the least at one k-point, among the states within 0.1 eV of the edge.", "Coordinates of k are in the reciprocal axes of the conventional cell."], "caution": "Some of these results are doubtful; see the notes after them.", "values": {"electron_mass_mₑ": 0.21, "electron_masses_by_direction_mₑ": {"in the ab plane": 0.19, "along c": 0.26}, "electron_density_of_states_mass_mₑ": 0.2, "effective_density_of_conduction_states_at_300_K_per_cm3": 2.3e+18, "conduction_bottom_at": "Γ", "distance_to_the_next_conduction_band_eV": 1.55, "hole_mass_mₑ": 4.5, "hole_masses_by_direction_mₑ": {"in the ab plane": 4.2, "along c": 5.2}, "hole_density_of_states_mass_mₑ": 13, "effective_density_of_valence_states_at_300_K_per_cm3": 1.1e+21, "valence_top_at": "near k = (0.31, 0.34, 0.5)", "distance_to_the_next_valence_band_eV": 0.0}, "structure": {"cell": {"a": 5.276, "c": 11.685}, "sites": [["Cs", "2d", "1/3", "2/3", 0.0987], ["Rb", "2d", "1/3", "2/3", 0.4179], ["Na", "2c", 0, 0, 0.268], ["P", "2d", "1/3", "2/3", 0.734]], "relaxed_in": "r²SCAN+rVV10", "starting_structure": "a guess, made by putting other elements into another crystal's structure, and relaxing or resizing it with learned potentials"}, "ground_state": {"method": "r²SCAN+rVV10", "program": "dft", "energy_above_hull_meV_per_atom": 1, "magnetic_order": "none"}, "notes_on_the_results": {"notes": ["HSE06 puts the valence top at Γ, so the holes' masses may differ from these.", "The remaining notes are on the crystal's structure and ground state.", "At its size, the gap in r²SCAN+rVV10 is typically 20 to 40% too narrow, by our tests, and can be under half the real one."]}, "run_times": {"this_property": ["r²SCAN+rVV10 single point with band energies, 2 runs (8 atoms, 108 k-points): 12 s (bands at 1 k-point) and 18 s (bands at 31 k-points) on 4 vCPUs (Intel Xeon).", "r²SCAN+rVV10 single point with band energies, 5 runs (8 atoms, 108 k-points): from 9 s (bands at 53 k-points) to 15 s (bands at 320 k-points) on 16 vCPUs (Intel Xeon), summing to 57 s.", "BoltzTraP2, band interpolation and Boltzmann transport (8 atoms, 6 bands, 510 irreducible k-points): 18 s on 4 vCPUs (AMD EPYC).", "Together these used 18 vCPU-minutes."]}}